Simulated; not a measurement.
{"series": "Reactions with AlH(CH3)2 in the gas: exchange of ligands, by its Al–H, at a precursor's CH3", "what_changes": "the precursor, which may be a fragment of one or the product of its earlier exchanges, and may never have been made", "about": "These values are gathered from the members' own records, and the series may have further members that aren't given here. A pair of members is compared in the methods that have both. The methods disagree on it if two put it in opposite orders, each by more than any stated margin, and it's otherwise too close to tell if one is within that margin. Signs are counted likewise. A percentage is null where the mean size is within the margin. Agreement between methods doesn't show that they're right.", "quantities": [{"quantity": "the reaction's enthalpy at 298 K, in kJ/mol", "methods_and_checks": ["Single points in def2-TZVPD in PySCF, on ωB97X-D3(BJ) structures (or in a few cases ωB97X-V's) that the learned potential OrbMol-v2 proposed, with harmonic thermal terms. Each is one reaction of free molecules in the gas, which was listed by rule, and the pair may react faster in another way. Against measurements on small molecules, ωB97M-V missed three of our five marks. Its reaction enthalpies are off by 7 kJ/mol on average (8%) in 27 cases with no transition metal, which passed, and by 20 (24%) in 14 with one, which missed. Its 16 rates of abstraction are off threefold on average, which passed. Its 12 other rates are off twentyfold, and their changes between like cases by 106%, which missed. The worst are its only two of transition metals: Ti(NMe2)4 with NH3 is ten million times too slow, for no known reason, and Fe(CO)4 with H2, which changes spin, 20,000 times too fast. Its 20 activation energies are off by 7 kJ/mol (42%), which missed. In that order CCSD(T), which lacks that Ti case, is off by 6%, 16%, elevenfold, eightfold and 21%. Four more cases have no calculated rate. Nearly all the rates are of silanes and germanes, and none is of Mo, W, Ru, Rh or Ir, nor of an exchange between centres, a silylation, an addition to an oxo or a transfer of O."], "members": [{"member": "Al(CH3)2Cl + AlH(CH3)2 → AlH(CH3)Cl + Al(CH3)3", "note": "Its own record has doubts.", "ωB97M-V": 4.6, "PW6B95-D3(BJ)": 4.7, "PBE0-D3(BJ)": 4.9, "r²SCAN-D4": 4.7}, {"member": "AlH(CH3)2 + AlH(CH3)2 → AlH2(CH3) + Al(CH3)3", "note": "Its own record has doubts.", "ωB97M-V": 0.5, "PW6B95-D3(BJ)": 0.7, "PBE0-D3(BJ)": 0.7, "r²SCAN-D4": 0.8}, {"member": "Ga(CH3)3 + AlH(CH3)2 → GaH(CH3)2 + Al(CH3)3", "ωB97M-V": -12.3, "PW6B95-D3(BJ)": -11.7, "PBE0-D3(BJ)": -12.0, "r²SCAN-D4": -13.3}, {"member": "In(CH3)3 + AlH(CH3)2 → InH(CH3)2 + Al(CH3)3", "note": "Its own record has doubts.", "ωB97M-V": -25.4, "PW6B95-D3(BJ)": -24.0, "PBE0-D3(BJ)": -25.3, "r²SCAN-D4": -27.1}, {"member": "Pt(CH3)2(cod) + AlH(CH3)2 → PtH(CH3)(cod) + Al(CH3)3 (cod is 1,5-cyclooctadiene, C8H12)", "note": "Its own record has doubts.", "ωB97M-V": -40.3, "PW6B95-D3(BJ)": -38.8, "PBE0-D3(BJ)": -39.8, "r²SCAN-D4": -39.9}, {"member": "Pt(MeCp)(CH3)3 + AlH(CH3)2 → PtH(MeCp)(CH3)2 + Al(CH3)3 (MeCp is methylcyclopentadienyl, C6H7)", "ωB97M-V": -59.2, "PW6B95-D3(BJ)": -56.1, "PBE0-D3(BJ)": -58.9, "r²SCAN-D4": -58.5}, {"member": "Ti(CH3)Cl3 + AlH(CH3)2 → TiHCl3 + Al(CH3)3", "note": "Its own record has doubts.", "ωB97M-V": 13.8, "PW6B95-D3(BJ)": 18.3, "PBE0-D3(BJ)": 18.8, "r²SCAN-D4": 21.3}], "agreement": {"margin": 4.0, "all methods": {"on_each_member's_sign": {"agree": 6, "disagree": 0, "too_close_to_tell": 1}, "on_each_pair's_order": {"agree": 20, "disagree": 0, "too_close_to_tell": 1}}, "PW6B95-D3(BJ) against ωB97M-V": {"on_each_member's_sign": {"agree": 6, "disagree": 0, "too_close_to_tell": 1}, "on_each_pair's_order": {"agree": 20, "disagree": 0, "too_close_to_tell": 1}, "mean_difference": 1.63, "mean_absolute_difference_as_percent_of_the_mean_size": 7.3, "mean_absolute_difference_in_changes_between_members_as_percent_of_their_mean_size": 5.9}, "PBE0-D3(BJ) against ωB97M-V": {"on_each_member's_sign": {"agree": 6, "disagree": 0, "too_close_to_tell": 1}, "on_each_pair's_order": {"agree": 21, "disagree": 0}, "mean_difference": 0.957, "mean_absolute_difference_as_percent_of_the_mean_size": 4.3, "mean_absolute_difference_in_changes_between_members_as_percent_of_their_mean_size": 4.6}, "r²SCAN-D4 against ωB97M-V": {"on_each_member's_sign": {"agree": 6, "disagree": 0, "too_close_to_tell": 1}, "on_each_pair's_order": {"agree": 20, "disagree": 0, "too_close_to_tell": 1}, "mean_difference": 0.9, "mean_absolute_difference_as_percent_of_the_mean_size": 7.5, "mean_absolute_difference_in_changes_between_members_as_percent_of_their_mean_size": 9.4}}}, {"quantity": "the enthalpy of the fastest path's highest saddle over the free reactants at 298 K, in kJ/mol", "methods_and_checks": ["Single points in def2-TZVPD in PySCF, on ωB97X-D3(BJ) structures (or in a few cases ωB97X-V's) that the learned potential OrbMol-v2 proposed, with harmonic thermal terms. Each is one reaction of free molecules in the gas, which was listed by rule, and the pair may react faster in another way. Against measurements on small molecules, ωB97M-V missed three of our five marks. Its reaction enthalpies are off by 7 kJ/mol on average (8%) in 27 cases with no transition metal, which passed, and by 20 (24%) in 14 with one, which missed. Its 16 rates of abstraction are off threefold on average, which passed. Its 12 other rates are off twentyfold, and their changes between like cases by 106%, which missed. The worst are its only two of transition metals: Ti(NMe2)4 with NH3 is ten million times too slow, for no known reason, and Fe(CO)4 with H2, which changes spin, 20,000 times too fast. Its 20 activation energies are off by 7 kJ/mol (42%), which missed. In that order CCSD(T), which lacks that Ti case, is off by 6%, 16%, elevenfold, eightfold and 21%. Four more cases have no calculated rate. Nearly all the rates are of silanes and germanes, and none is of Mo, W, Ru, Rh or Ir, nor of an exchange between centres, a silylation, an addition to an oxo or a transfer of O."], "members": [{"member": "Pt(MeCp)(CH3)3 + AlH(CH3)2 → PtH(MeCp)(CH3)2 + Al(CH3)3 (MeCp is methylcyclopentadienyl, C6H7)", "ωB97M-V": 32.2, "PW6B95-D3(BJ)": 21.8, "PBE0-D3(BJ)": 23.6, "r²SCAN-D4": 21.0}, {"member": "Ti(CH3)Cl3 + AlH(CH3)2 → TiHCl3 + Al(CH3)3", "note": "Its own record has doubts.", "ωB97M-V": -5.7, "PW6B95-D3(BJ)": -16.2, "PBE0-D3(BJ)": -15.4, "r²SCAN-D4": -9.5}], "agreement": {"margin": 4.0, "all methods": {"on_each_member's_sign": {"agree": 2, "disagree": 0}, "on_each_pair's_order": {"agree": 1, "disagree": 0}}, "PW6B95-D3(BJ) against ωB97M-V": {"on_each_member's_sign": {"agree": 2, "disagree": 0}, "on_each_pair's_order": {"agree": 1, "disagree": 0}, "mean_difference": -10.5, "mean_absolute_difference_as_percent_of_the_mean_size": 55.1, "mean_absolute_difference_in_changes_between_members_as_percent_of_their_mean_size": 0.3}, "PBE0-D3(BJ) against ωB97M-V": {"on_each_member's_sign": {"agree": 2, "disagree": 0}, "on_each_pair's_order": {"agree": 1, "disagree": 0}, "mean_difference": -9.15, "mean_absolute_difference_as_percent_of_the_mean_size": 48.3, "mean_absolute_difference_in_changes_between_members_as_percent_of_their_mean_size": 2.9}, "r²SCAN-D4 against ωB97M-V": {"on_each_member's_sign": {"agree": 2, "disagree": 0}, "on_each_pair's_order": {"agree": 1, "disagree": 0}, "mean_difference": -7.5, "mean_absolute_difference_as_percent_of_the_mean_size": 39.6, "mean_absolute_difference_in_changes_between_members_as_percent_of_their_mean_size": 19.5}}}]}